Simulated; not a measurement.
{"series": "Ordered monolayers: R–PO(OH)₂ → RPO₃H* + ½ H₂; bare Ti(0001); 3.37 molecules per nm²", "what_changes": "the tail", "about": "These values are gathered from the members' own records, and the series may have further members that aren't given here. A pair of members is compared in the methods that have both. The methods disagree on it if two put it in opposite orders, each by more than any stated margin, and it's otherwise too close to tell if one is within that margin. Signs are counted likewise. A percentage is null where the mean size is within the margin. Agreement between methods doesn't show that they're right.", "quantities": [{"quantity": "the energy of the equation, per molecule, in eV", "methods_and_checks": ["Plane-wave PAW DFT in VASP 6.6.1, at 0 K with no vibrations. rev-vdW-DF2 relaxed the structures, and r²SCAN+rVV10, optB88-vdW and BEEF-vdW are single points on those. These calculations missed our marks against measured monolayers, as their changes of work function are off by 69 to 87%, mostly too negative, and their energies are unchecked. A second, harder search of 55 random layers found a packing over 0.1 eV lower for 3 of them, by up to 0.3 eV (16%). It moved their changes of work function, which depend strongly on the packing, by about 0.14 eV (12%) on average, and by up to 1.6 eV."], "members": [{"member": "R = butyl", "note": "Another packing fell 2.08 eV a molecule lower in rev-vdW-DF2, as an acidic H went to a metal atom, or came free, so this layer may not last. A run with spin in rev-vdW-DF2, on the relaxations' k-points, kept 2.5 μB a cell, which the values leave out.", "rev-vdW-DF2": -4.14, "r²SCAN+rVV10": -4.48, "optB88-vdW": -4.41, "BEEF-vdW": -3.66}, {"member": "R = octyl", "note": "Another packing fell 2.05 eV a molecule lower in rev-vdW-DF2, as an acidic H went to a metal atom, or came free, so this layer may not last. A run with spin in rev-vdW-DF2, on the relaxations' k-points, kept 2.5 μB a cell, which the values leave out.", "rev-vdW-DF2": -4.46, "r²SCAN+rVV10": -4.78, "optB88-vdW": -4.85, "BEEF-vdW": -3.96}, {"member": "R = 1H,1H,2H,2H-perfluorodecyl", "note": "Another packing fell 1.91 eV a molecule lower in rev-vdW-DF2, as its P–O bond parted, so this layer may not last. A run with spin in rev-vdW-DF2, on the relaxations' k-points, kept 2.6 μB a cell, which the values leave out.", "rev-vdW-DF2": -4.65, "r²SCAN+rVV10": -5.24, "optB88-vdW": -5.26, "BEEF-vdW": -4.36}, {"member": "R = dodecyl", "note": "A run with spin in rev-vdW-DF2, on the relaxations' k-points, kept 2.5 μB a cell, which the values leave out.", "rev-vdW-DF2": -4.8, "r²SCAN+rVV10": -5.11, "optB88-vdW": -5.34, "BEEF-vdW": -4.25}, {"member": "R = octadecyl", "note": "optB88-vdW gave no energy, since one of its runs didn't converge or stopped. Another packing fell 1.35 eV a molecule lower in rev-vdW-DF2, as its O–P bond parted, so this layer may not last. A run with spin in rev-vdW-DF2, on the relaxations' k-points, kept 2.5 μB a cell, which the values leave out.", "rev-vdW-DF2": -5.26, "r²SCAN+rVV10": -5.6, "BEEF-vdW": -4.48}], "agreement": {"margin": 0.1, "all methods": {"on_each_member's_sign": {"agree": 5, "disagree": 0}, "on_each_pair's_order": {"agree": 9, "disagree": 1}}, "r²SCAN+rVV10 against rev-vdW-DF2": {"on_each_member's_sign": {"agree": 5, "disagree": 0}, "on_each_pair's_order": {"agree": 9, "disagree": 1}, "mean_difference": -0.38, "mean_absolute_difference_as_percent_of_the_mean_size": 8.2, "mean_absolute_difference_in_changes_between_members_as_percent_of_their_mean_size": 22.5}, "BEEF-vdW against rev-vdW-DF2": {"on_each_member's_sign": {"agree": 5, "disagree": 0}, "on_each_pair's_order": {"agree": 9, "disagree": 1}, "mean_difference": 0.52, "mean_absolute_difference_as_percent_of_the_mean_size": 11.2, "mean_absolute_difference_in_changes_between_members_as_percent_of_their_mean_size": 40.7}, "optB88-vdW against rev-vdW-DF2": {"on_each_member's_sign": {"agree": 4, "disagree": 0}, "on_each_pair's_order": {"agree": 5, "disagree": 0, "too_close_to_tell": 1}, "mean_difference": -0.452, "mean_absolute_difference_as_percent_of_the_mean_size": 10.0, "mean_absolute_difference_in_changes_between_members_as_percent_of_their_mean_size": 53.9}}}, {"quantity": "the change of work function, in eV", "methods_and_checks": ["Plane-wave PAW DFT in VASP 6.6.1, at 0 K with no vibrations. rev-vdW-DF2 relaxed the structures, and r²SCAN+rVV10, optB88-vdW and BEEF-vdW are single points on those. These calculations missed our marks against measured monolayers, as their changes of work function are off by 69 to 87%, mostly too negative, and their energies are unchecked. A second, harder search of 55 random layers found a packing over 0.1 eV lower for 3 of them, by up to 0.3 eV (16%). It moved their changes of work function, which depend strongly on the packing, by about 0.14 eV (12%) on average, and by up to 1.6 eV."], "members": [{"member": "R = butyl", "note": "Another packing fell 2.08 eV a molecule lower in rev-vdW-DF2, as an acidic H went to a metal atom, or came free, so this layer may not last. A run with spin in rev-vdW-DF2, on the relaxations' k-points, kept 2.5 μB a cell, which the values leave out.", "rev-vdW-DF2": -1.89, "r²SCAN+rVV10": -2.14, "optB88-vdW": -1.88, "BEEF-vdW": -1.82}, {"member": "R = octyl", "note": "Another packing fell 2.05 eV a molecule lower in rev-vdW-DF2, as an acidic H went to a metal atom, or came free, so this layer may not last. A run with spin in rev-vdW-DF2, on the relaxations' k-points, kept 2.5 μB a cell, which the values leave out.", "rev-vdW-DF2": -1.87, "r²SCAN+rVV10": -2.11, "optB88-vdW": -1.87, "BEEF-vdW": -1.79}, {"member": "R = 1H,1H,2H,2H-perfluorodecyl", "note": "Another packing fell 1.91 eV a molecule lower in rev-vdW-DF2, as its P–O bond parted, so this layer may not last. A run with spin in rev-vdW-DF2, on the relaxations' k-points, kept 2.6 μB a cell, which the values leave out.", "rev-vdW-DF2": -1.1, "r²SCAN+rVV10": -1.34, "optB88-vdW": -1.07, "BEEF-vdW": -0.99}, {"member": "R = dodecyl", "note": "A run with spin in rev-vdW-DF2, on the relaxations' k-points, kept 2.5 μB a cell, which the values leave out.", "rev-vdW-DF2": -1.87, "r²SCAN+rVV10": -2.12, "optB88-vdW": -1.86, "BEEF-vdW": -1.8}, {"member": "R = octadecyl", "note": "optB88-vdW gave no energy, since one of its runs didn't converge or stopped. Another packing fell 1.35 eV a molecule lower in rev-vdW-DF2, as its O–P bond parted, so this layer may not last. A run with spin in rev-vdW-DF2, on the relaxations' k-points, kept 2.5 μB a cell, which the values leave out.", "rev-vdW-DF2": -1.9, "r²SCAN+rVV10": -2.14, "BEEF-vdW": -1.82}], "agreement": {"margin": 0.3, "all methods": {"on_each_member's_sign": {"agree": 5, "disagree": 0}, "on_each_pair's_order": {"agree": 4, "disagree": 0, "too_close_to_tell": 6}}, "r²SCAN+rVV10 against rev-vdW-DF2": {"on_each_member's_sign": {"agree": 5, "disagree": 0}, "on_each_pair's_order": {"agree": 4, "disagree": 0, "too_close_to_tell": 6}, "mean_difference": -0.244, "mean_absolute_difference_as_percent_of_the_mean_size": 14.1, "mean_absolute_difference_in_changes_between_members_as_percent_of_their_mean_size": 1.9}, "BEEF-vdW against rev-vdW-DF2": {"on_each_member's_sign": {"agree": 5, "disagree": 0}, "on_each_pair's_order": {"agree": 4, "disagree": 0, "too_close_to_tell": 6}, "mean_difference": 0.082, "mean_absolute_difference_as_percent_of_the_mean_size": 4.8, "mean_absolute_difference_in_changes_between_members_as_percent_of_their_mean_size": 5.6}, "optB88-vdW against rev-vdW-DF2": {"on_each_member's_sign": {"agree": 4, "disagree": 0}, "on_each_pair's_order": {"agree": 3, "disagree": 0, "too_close_to_tell": 3}, "mean_difference": 0.0125, "mean_absolute_difference_as_percent_of_the_mean_size": 0.7, "mean_absolute_difference_in_changes_between_members_as_percent_of_their_mean_size": 3.8}}}]}